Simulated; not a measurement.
{"property": "how strain changes a point defect's energies", "host": "silicon", "formula": "Si", "defect": "Ga on a site of Si paired with an interstitial Li", "symbol": "Ga_Si–Li_i", "method": "Plane-wave PAW DFT, in a supercell of 256 sites with one k-point away from Γ, Gaussian smearing of 0.01 eV and no symmetry, at 0 K and without vibrations, dispersion or spin–orbit coupling. Each charge starts from its own lowest site, structure and spin, which a search of many sites, rebonded shapes and random moves had found in r²SCAN and HSE06, without strain and with an older build. HSE06 relaxed the atoms to 0.005 eV/Å without strain, and to 0.01 at each strain of the series. DD-r²SCAN and r²SCAN each moved the atoms again, without strain. Each method has its own lattice and elastic constants, and its cutoff's middle is 390 eV in HSE06, 450 eV in DD-r²SCAN and 450 eV in r²SCAN. DD-r²SCAN is a dielectric-dependent global hybrid on r²SCAN, whose 8.5% of exact exchange is the inverse of r²SCAN's optical permittivity. G₀W₀ gives only the slope of the host's gap, on r²SCAN's orbitals and lattice and among 6×6×6 k-points, and warned that its gap or screening isn't converged. Each relaxed cell was searched for lower electronic states. A strained one starts from the unstrained structure and magnetic order, so another form may come lower under strain. Dipoles come from the stress less the perfect supercell's, averaged over the defect's own symmetry.", "known_error": "Against measurements, and as a share of their mean size, HSE06 missed the volumes of 12 dopants in Si, Ge, GaAs and diamond by 20% on average, the pressure shifts of 16 levels in Si, Ge, GaAs and InP by 19%, and the traceless dipoles of 6 defects in Si and diamond by 26%, with every clear sign right. Most of those levels' shifts are largely the band's own. No other host was checked, and so no oxide or nitride.", "definitions": "Strain and stress are positive in tension. The conventional cell's a lies along x and its b in the plane of x and y, and tensors are listed as xx, yy, zz, yz, xz and xy. The elastic dipole is minus the formation energy's slope in the strain, with the atoms' chemical potentials fixed. The relaxation volume is that energy's slope in the pressure, where 1 Å³ is 6.24 meV/GPa. It's the crystal's change of volume at a fixed number of sites. An atom's listed neighbours are only its nearest, and may leave out bonds that are over about a tenth longer. Under biaxial strain the crystal is a film on the named plane with a free face, and under uniaxial stress a bar along the named direction with free sides, both by linear elasticity. Slopes are for the printed orientation under each equivalent plane or direction. The series takes at each sign the one that lowers the energy most, as if the defect could turn.", "notes": [], "host_crystal": {"space_group": "Fd-3m", "a_b_c_Å": {"HSE06": [5.439, 5.439, 5.439], "DD-r²SCAN": [5.438, 5.438, 5.438], "r²SCAN": [5.444, 5.444, 5.444]}, "volume_per_atom_Å3": {"HSE06": 20.11, "DD-r²SCAN": 20.1, "r²SCAN": 20.17}, "bulk_modulus_GPa": {"HSE06": 98, "DD-r²SCAN": 99, "r²SCAN": 97}, "elastic_constants_in_HSE06_GPa": {"C11": 169, "C12": 63, "C44": 81}, "band_gap_eV": {"HSE06": 1.14, "DD-r²SCAN": 1.13, "r²SCAN": 0.77}, "gap_under_pressure_meV_per_GPa": {"HSE06": -17.8, "DD-r²SCAN": -17.0, "r²SCAN": -17.7, "G₀W₀": -15.4}}, "states": [{"charge": 0, "net_spin_μB": 0, "structure_in_HSE06": {"point_group_within_0.04_Å": "3m", "in_words": "One Ga has 4 Si at 2.35 to 2.44 Å and 1 Li at 2.39 Å, and lies on a site of Si, which in the perfect crystal has 4 neighbours at a mean 2.35 Å. One Li lies between the sites, with 1 Ga at 2.39 Å, 3 Si at 2.48 Å and 6 Si at 2.69 to 2.78 Å.", "nearest_atoms_Å": ["Ga 0.69 0.69 0.69", "Li -0.69 -0.69 -0.69", "Si 2.04 2.04 2.04", "Si 2.00 -0.76 -0.76", "Si -0.76 2.00 -0.76", "Si -0.76 -0.76 2.00", "Si 0.68 -2.15 -2.15", "Si -2.15 0.67 -2.15", "Si -2.15 -2.15 0.67", "Si -3.47 -0.74 -0.74", "Si -0.74 -0.74 -3.47", "Si -0.74 -3.47 -0.74"]}, "Bader_charges_and_volumes_in_HSE06": "Ga +0.14 e and 18.5 Å³; Li +0.85 e and 3.1 Å³", "elastic_dipole_eV": {"HSE06": [5.4, 5.4, 5.4, 0.3, 0.3, 0.3], "DD-r²SCAN": [5.2, 5.2, 5.2, 0.2, 0.2, 0.2], "r²SCAN": [5.1, 5.1, 5.1, 0.2, 0.2, 0.2]}, "relaxation_volume_Å3": {"HSE06": 8.8, "DD-r²SCAN": 8.4, "r²SCAN": 8.5}, "slopes_of_the_formation_energy": {"meV_per_%_of_biaxial_strain": {"(0 0 1), (0 1 0), (1 0 0)": {"HSE06": -67, "DD-r²SCAN": -66, "r²SCAN": -65}}, "meV_per_%_of_strain_under_uniaxial_stress": {"[1 1 0], [0 1 1], [1 0 1]": {"HSE06": -34, "DD-r²SCAN": -33, "r²SCAN": -33}, "[1 -1 0], [1 0 -1], [0 1 -1]": {"HSE06": -28, "DD-r²SCAN": -28, "r²SCAN": -28}}}}], "agreement_of_the_methods": "Each of the defect's volumes and slopes has 3 methods. Of the 4 that aren't close to zero, they agree on every sign, and their range is a median 4% of the largest size.", "series_in_HSE06": {"hydrostatic_pressure": {"volume_change_%": [-1.5, 0.0, 1.5], "pressure_GPa": [1.52, 0.0, -1.42], "band_gap_eV": [1.109, 1.136, 1.162], "charge_0": {"change_in_formation_energy_meV": [81, 0, -80], "mean_distance_from_Ga_to_its_4_nearest_Si_Å": [2.4, 2.413, 2.425], "mean_distance_from_Li_to_its_1_nearest_Ga_Å": [2.383, 2.393, 2.403]}}, "biaxial_strain_on_(0 0 1)_unless_another_is_named": {"strain_%": [-2.0, -1.0, 0.0, 1.0, 2.0], "stress_GPa": [-3.92, -1.9, 0.0, 1.8, 3.49], "volume_change_per_unit_strain": 1.26, "band_gap_eV": [0.89, 1.015, 1.136, 0.965, 0.799], "charge_0": {"change_in_formation_energy_meV": [138, 68, 0, -67, -132], "mean_distance_from_Ga_to_its_4_nearest_Si_Å": [2.392, 2.403, 2.413, 2.424, 2.434], "mean_distance_from_Li_to_its_1_nearest_Ga_Å": [2.377, 2.385, 2.393, 2.401, 2.409]}}, "uniaxial_stress_along_[1 1 0]_unless_another_is_named": {"strain_%": [-1.0, 0.0, 1.0], "stress_GPa": [-1.76, 0.0, 1.7], "volume_change_per_unit_strain": 0.59, "band_gap_eV": [1.027, 1.136, 1.048], "charge_0": {"direction": ["[1 -1 0]", null, "[1 1 0]"], "change_in_formation_energy_meV": [29, 0, -34], "mean_distance_from_Ga_to_its_4_nearest_Si_Å": [2.409, 2.413, 2.418], "mean_distance_from_Li_to_its_1_nearest_Ga_Å": [2.391, 2.393, 2.399]}}}, "run_times": ["HSE06 relaxation and search for lower states of the perfect supercell, in the DFT code (256 atoms): 30 s on one H200.", "HSE06 relaxation and search for lower states, in the DFT code (257 atoms): 38 s on one H100.", "HSE06 relaxations and searches for lower states under strain of the perfect supercell, in the DFT code, 2 runs (256 atoms): 59 to 105 s each on one H100.", "HSE06 relaxations and searches for lower states under strain of the perfect supercell, in the DFT code, 2 runs (256 atoms): 61 to 65 s each on one H200.", "HSE06 relaxations and searches for lower states under strain, in the DFT code (257 atoms): 245 s on one H100.", "DD-r²SCAN relaxation and search for lower states of the perfect supercell, in the DFT code (256 atoms): 47 s on one H200.", "DD-r²SCAN relaxation and search for lower states, in the DFT code (257 atoms): 50 s on one H100.", "r²SCAN relaxation and search for lower states of the perfect supercell, in the DFT code (256 atoms): 158 s on 16 vCPUs (AMD EPYC).", "r²SCAN relaxation and search for lower states, in the DFT code (257 atoms): 306 s on 16 vCPUs (Intel Xeon)."]}